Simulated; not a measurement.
{"formula": "Zr6SnO2F22", "space_group": "P6_3mc", "property": "Bader charges", "method": {"name": "r²SCAN, with Bader's analysis of the density", "program": "our DFT code", "known_error": "In our tests on over 100 crystals, our DFT code's and VASP's mean charges of an element differed by 0.01 e in the median, and by about 0.3 e at most, in perchlorates, where our DFT code's match a calculation with all the electrons."}, "notes": ["Sites are numbered by element in the order of the structure's list, and are given only where an element's atoms differ by 0.05 e or more.", "A Bader charge is not an oxidation state: in a salt it's usually smaller, and in an alloy it also counts how the atoms share the space.", "Our own script averages the atoms' charges, and gives any maximum of the density on a bond between two like atoms of a non-metal or metalloid to those atoms.", "The values leave out spin–orbit coupling.", "The remaining notes are on the crystal's structure and ground state.", "The gap of a halide in r²SCAN is typically 25 to 35% too narrow, by our tests."], "structure": {"cell": {"a": 7.523, "c": 15.047}, "sites": [["Zr", "6c", 0.1717, 0.8283, 0], ["Zr", "6c", 0.18, 0.82, 0.2771], ["Sn", "2b", "1/3", "2/3", 0.6166], ["O", "2b", "1/3", "2/3", 0.3075], ["O", "2b", "1/3", "2/3", 0.9838], ["F", "2a", 0, 0, 0.4331], ["F", "6c", 0.1131, 0.8869, 0.7454], ["F", "6c", 0.1231, 0.8769, 0.5527], ["F", "6c", 0.1967, 0.8033, 0.1388], ["F", "6c", 0.4873, 0.5127, 0.5362], ["F", "6c", 0.4969, 0.5031, 0.7408], ["F", "12d", 0.0021, 0.3308, 0.3903]], "relaxed_in": "r²SCAN", "starting_structure": "a guess, made by putting other elements into another crystal's structure, and relaxing or resizing it with learned potentials"}, "values": {"mean_charges_e": {"Zr": 2.89, "Sn": 1.71, "O": -1.26, "F": -0.75}, "charges_of_unlike_sites_e": {"F1": -0.8, "F2": -0.75, "F3": -0.75, "F4": -0.75, "F5": -0.77, "F6": -0.76, "F7": -0.74}, "mean_basin_volumes_Å3": {"Zr": 9.2, "Sn": 21.1, "O": 13.1, "F": 12.0}}, "ground_state": {"method": "r²SCAN", "program": "our DFT code", "energy_above_hull_meV_per_atom": 0, "magnetic_order": "none"}, "run_times": {"this_property": ["Our DFT code, r²SCAN single point with Bader charges (62 atoms, 75 k-points): 34 s on 16 vCPUs (Intel Xeon)."]}}